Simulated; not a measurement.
{"formula": "Ba3Lu2IrO9", "space_group": "P-3m1", "property": "orbital make-up of the electronic states", "method": {"name": "r²SCAN, with Löwdin's projections of the states", "program": "our DFT code", "known_error": "In our tests on 61 crystals, our DFT code and VASP agreed within 0.05 eV on a centre and 1 point on a share nine times in ten, but another choice of orbitals often changes a share by 10 to 60% of itself, and typically moves a centre by 0.1 eV, or by 0.3 for an early metal's d and 0.7 for a metal's p."}, "notes": ["Our DFT code projects the states on free atoms' orbitals, made orthogonal by Löwdin's method, and our own script averages over energy, so counts and shares are approximate.", "A shell's centre is the mean energy of the middle 80% of its filled states, over all its element's atoms, and its marks are the means around their 10% and 90% points. Its count includes its share of the bonds, so a formally empty shell has one too.", "What a shell has below the lowest energy that is counted, as in the 2s bands of N, O and F, is left out, so its count can be short.", "Energies are from the valence-band top, and states are counted down to −12 eV, or −17 for Ba 5p. A shell may have gaps between its marks, so its centre is a mean and needn't be a level. Weight in a distant band can pull a mark far out, and the centre too.", "The shares of the highest filled and the lowest empty state are means over any states that are degenerate with them. Those within 0.3 eV can differ, since a flatter band nearby can outweigh that state.", "The rest of the states lies in shells that aren't named, such as most elements' outer s, or in no orbital, as between the atoms. Most metals' empty p shells aren't projected on, so their neighbours' counts and shares take in part of that weight.", "The empty d shell of Ba is projected on for the shares, and not for the counts.", "The d shells of Ba and Lu are wide enough to take in part of the neighbours' states, so their weight in the filled states can be too high.", "r²SCAN puts Lu's filled 4f levels too high, so their centre is too shallow, and their share of the highest filled states can be too high.", "The remaining notes are on the crystal's structure and ground state.", "With spin–orbit coupling a gap in r²SCAN is usually too narrow, so it needn't be nearer the real one than the gap without.", "The magnetic orders were compared without spin–orbit coupling, which is strong on Ir, and can change which is lowest.", "r²SCAN can choose the wrong magnetic order, or give one to a crystal that really has none."], "caution": "The crystal's structure or ground state is in some doubt; see the notes after the results.", "structure": {"cell": {"a": 5.952, "c": 7.264}, "sites": [["Ba", "1a", 0, 0, 0], ["Ba", "2d", "1/3", "2/3", 0.3217], ["Lu", "2d", "1/3", "2/3", 0.8326], ["Ir", "1b", 0, 0, 0.5], ["O", "3e", 0.5, 0, 0], ["O", "6i", 0.1545, 0.8455, 0.6517]], "relaxed_in": "r²SCAN", "starting_structure": "a guess, made by putting other elements into another crystal's structure, and relaxing or resizing it with learned potentials"}, "values": {"filled_shells": {"Ba 5p": {"electrons_per_atom": 5.9, "centre_eV": -11.13, "lower_mark_eV": -11.4, "upper_mark_eV": -10.4}, "Lu 5d": {"electrons_per_atom": 1.4, "centre_eV": -2.6, "lower_mark_eV": -7.3, "upper_mark_eV": -0.9}, "Lu 4f": {"electrons_per_atom": 14.0, "centre_eV": -1.54, "lower_mark_eV": -2.2, "upper_mark_eV": -0.8}, "Ir 5d": {"electrons_per_atom": 6.0, "centre_eV": -4.98, "lower_mark_eV": -6.3, "upper_mark_eV": -0.4}, "O 2p": {"electrons_per_atom": 5.0, "centre_eV": -2.18, "lower_mark_eV": -5.2, "upper_mark_eV": -0.5}}, "shares_within_0.3_eV_of_the_valence_band_top_percent": {"O 2p": 65, "Ir 5d": 16, "Lu 4f": 13, "Ba 5d": 2, "Lu 5d": 1, "the rest": 2}, "shares_within_0.3_eV_of_the_conduction_band_bottom_percent": {"Ir 5d": 48, "O 2p": 41, "Ba 5d": 4, "Lu 5d": 2, "Lu 4f": 1, "the rest": 3}, "shares_of_the_highest_filled_state_percent": {"O 2p": 74, "Lu 4f": 22, "Lu 5d": 2, "Ba 5d": 1, "the rest": 2}, "shares_of_the_lowest_empty_state_percent": {"Ir 5d": 49, "O 2p": 36, "Lu 5d": 5, "Ba 5d": 5, "Lu 4f": 1, "the rest": 3}}, "ground_state": {"method": "r²SCAN", "program": "our DFT code", "energy_above_hull_meV_per_atom": 0, "magnetic_order": "antiferromagnetic"}, "notes_on_the_results": {"notes": ["The highest energy at which Ba 5p holds most of the states is −10.82 eV, and the next band begins 4.35 eV above that.", "These states are calculated without spin–orbit coupling, which would split Ba 5p, Ir 5d and Lu 4f.", "The remaining notes are on the crystal's structure and ground state.", "The ground state's band edges weren't searched for again with spin–orbit coupling, so its gap with that may be too wide.", "Without a U, the gap in r²SCAN of a compound with moments on an open d shell can be several times too narrow."]}, "run_times": {"this_property": ["Our DFT code, r²SCAN single point with density of states, 2 runs (30 atoms, 60 k-points, 480-point k-mesh for the density of states, spin-polarised): 5.2 to 5.7 min each on 16 vCPUs (Intel Xeon).", "Of these, the runs added for the analysis of the shells (methods run: r²SCAN) used 82 vCPU-minutes.", "Of these, the runs added for the analysis of the band edges (methods run: r²SCAN) used 90 vCPU-minutes.", "A calculation may also rest on runs that weren't added for it."]}}